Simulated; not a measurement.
{"formula": "Ca2LaBiO6", "space_group": "P2_1/c", "property": "effective masses", "method": {"name": "r²SCAN without spin–orbit coupling or phonons, as the bare bands' conductivity masses, averaged over each edge's carriers at 300 K", "program": "The DFT code and BoltzTraP2 26.3.1", "known_error": "In our tests against HSE06 with spin–orbit coupling, r²SCAN's mean masses were 8% off for the electrons of 12 semiconductors and 13% off for the holes of nine, which were mostly too light."}, "notes": ["A carrier's mass is the harmonic mean over directions.", "The distance to the next band is the least at one k-point, among the states within 0.1 eV of the edge.", "Spin–orbit coupling on its heavy atoms can change the masses markedly.", "Coordinates of k are in the reciprocal axes of the conventional cell.", "The remaining notes are on the crystal's structure and ground state.", "The gap in r²SCAN is typically 20 to 30% too narrow, by our tests."], "structure": {"cell": {"a": 5.772, "b": 6.085, "c": 10.249, "beta": 124.9}, "sites": [["Ca", "4e", 0.2434, 0.0477, 0.7332], ["La", "2a", 0, 0, 0], ["Bi", "2d", 0.5, 0, 0.5], ["O", "4e", 0.1407, 0.0856, 0.2713], ["O", "4e", 0.2406, 0.6715, 0.0457], ["O", "4e", 0.4194, 0.2157, 0.09]], "relaxed_in": "r²SCAN", "starting_structure": "a guess, made by putting other elements into a known structure and scaling its cell"}, "values": {"electron_mass_mₑ": 0.9, "electron_masses_by_direction_mₑ": {"at 7° from the normal to the ab plane": 0.8, "along b": 0.83, "at 7° from a": 1.1}, "electron_density_of_states_mass_mₑ": 0.89, "effective_density_of_conduction_states_at_300_K_per_cm3": 2.1e+19, "conduction_bottom_at": "Γ", "distance_to_the_next_conduction_band_eV": 0.27, "hole_mass_mₑ": 2.7, "hole_masses_by_direction_mₑ": {"at 2° from the normal to the ab plane": 1.4, "at 2° from a": 4.7, "along b": 4.7}, "hole_density_of_states_mass_mₑ": 3.0, "effective_density_of_valence_states_at_300_K_per_cm3": 1.3e+20, "valence_top_at": "zone-boundary point k = (0.5, 0, −1)", "distance_to_the_next_valence_band_eV": 0.0}, "ground_state": {"method": "r²SCAN", "program": "dft", "energy_above_hull_meV_per_atom": 53, "magnetic_order": "none"}, "notes_on_the_results": {"notes": ["The remaining notes are on the crystal's structure and ground state.", "The crystal lies 53 meV per atom above another structure of this formula, one from our own calculations in space group P2_1."]}, "run_times": {"this_property": ["r²SCAN single point with band energies, 5 runs (20 atoms, 36 k-points): from 12 s (bands at 63 k-points) to 26 s (bands at 320 k-points) on 16 vCPUs (AMD EPYC), summing to 95 s.", "BoltzTraP2, band interpolation and Boltzmann transport (20 atoms, 8 bands, 575 irreducible k-points): 7 s on 4 vCPUs (AMD EPYC).", "Together these used 26 vCPU-minutes."]}}